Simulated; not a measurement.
{"reaction": "Rh(hfac)(CO)2 + Al(CH3)3 → Rh(CH3)(CO)2 + Al(hfac)(CH3)2", "what": "Exchange of ligands in the gas: hfac on Rh changes places with CH3 on the Al of Al(CH3)3.", "abbreviations": {"hfac": "hexafluoroacetylacetonate, C5HO2F6"}, "about": "One reaction of two uncharged molecules in the gas. The first is a precursor for atomic layer or chemical vapour deposition, a fragment of one or the product of its earlier exchanges, and the other a co-reactant, etchant, by-product or radical that it may meet. Such reactions run where doses overlap, and are only analogues of those on a surface. The reaction was listed by rule, so the same pair may react faster in another way, and its molecules may never have been made. Each is taken as a monomer, though some, such as BH3 and many of Al's, dimerise. Formulas show which atoms are joined, and no multiple bonds.", "method": {"program": "PySCF 2.15.1, in Gaussian basis sets with density fitting. Elements beyond Kr have scalar-relativistic core potentials, and lighter ones no relativity.", "search": "The learned potential OrbMol-v2 searched each molecule's shapes, conformers and spins. It sought the path from random guesses with the bonds half made, and by drawing the free molecules together, and followed each saddle down on both sides. Isomers of one complex are taken to interconvert freely.", "structures": "The lowest few forms of each molecule and the lowest path's saddles were relaxed in ωB97X-D3(BJ), in def2-TZVP with def2-SVP on C and H. So were that path's intermediates, and the reactants' complex and the deepest one where the potential binds them by over 34 kJ/mol, in one whole spin. That functional also gave the harmonic vibrations (by finite differences), the dipoles, the Mayer bond orders and the Hirshfeld charges, whose free atoms are spherical, spin-restricted Hartree–Fock ones.", "energies": "Single points on those structures in def2-TZVPD, with no counterpoise correction. ωB97M-V is the main method, and each molecule has the spin that is lowest in it. Open shells are unrestricted, and so is a singlet saddle, pair's complex or molecule with a partly filled d shell, where ωB97X-D3(BJ) finds that lower. Those states were tested for stability only in that functional, from which the others start. The d⁰ molecules of Cr, Ru and Os were tested too, unless a doubt says otherwise, but are taken as open shells only where all four functionals prefer that by 8 kJ/mol or more, since exact exchange favours it. Other singlet molecules are restricted and untested. r²SCAN has no exact exchange, and usually puts barriers too low. Spin–orbit coupling is left out, but for the levels of free O, OH and halogen atoms, which are from separate first-order PBE0 runs in our DFT code.", "thermal_terms": "Ideal gases at 1 bar, of rigid rotors with unscaled harmonic vibrations, each in one conformer. The entropy of modes under about 100 cm⁻¹ is damped by Grimme's formula. All the methods share these terms.", "rates": "Transition-state theory from the free reactants over each saddle, with Eckart's tunnelling. That is in series with their meeting, as hard spheres 5 Å across, and with the products' parting, by detailed balance with such a meeting (or for a single product, with its falling apart at kT/h). They're forward rates, in the limit of high pressure, with any complex in a steady state. An error of 10 kJ/mol changes one eightfold at 300 °C. The shared entropies' error can be tenfold too, and isn't in the spread."}, "known_errors": ["Against measurements on small molecules, ωB97M-V missed three of our five marks. Its reaction enthalpies are off by 7 kJ/mol on average (8%) in 27 cases with no transition metal, which passed, and by 20 (24%) in 14 with one, which missed. Its 16 rates of abstraction are off threefold on average, which passed. Its 12 other rates are off twentyfold, and their changes between like cases by 106%, which missed. The worst are its only two of transition metals: Ti(NMe2)4 with NH3 is ten million times too slow, for no known reason, and Fe(CO)4 with H2, which changes spin, 20,000 times too fast. Its 20 activation energies are off by 7 kJ/mol (42%), which missed. In that order CCSD(T), which lacks that Ti case, is off by 6%, 16%, elevenfold, eightfold and 21%. Four more cases have no calculated rate. Nearly all the rates are of silanes and germanes, and none is of Mo, W, Ru, Rh or Ir, nor of an exchange between centres, a silylation, an addition to an oxo or a transfer of O.", "In 47 random cases with a rate, most of them small, a separate search from other random starts gave one over ten times higher in 1 (2%), by 300,000 times, and over ten times lower in 2.", "DFT refines only the potential's lowest saddle for a stage, unless that fails. "], "molecules": {"Rh(hfac)(CO)2": {"spin": "singlet", "reacting_bonds": ["Rh–O 2.05 Å, order 0.37; summed over that group's 2 donor atoms, 0.74"], "charges_e": ["Rh +0.25"], "dipole_D": 1.22, "symmetry_number": 2}, "Al(CH3)3": {"spin": "singlet", "reacting_bonds": ["Al–C 1.96 Å, order 1.05"], "dipole_D": 0.01, "symmetry_number": 6}, "Rh(CH3)(CO)2": {"spin": "singlet", "reacting_bonds": ["Rh–C 2.04 Å, order 0.86"], "charges_e": ["Rh +0.23"], "dipole_D": 1.85, "symmetry_number": 1}, "Al(hfac)(CH3)2": {"spin": "singlet", "reacting_bonds": ["Al–O 1.88 Å, order 0.62; summed over that group's 2 donor atoms, 1.23"], "charges_e": ["Al +0.52"], "dipole_D": 1.15, "symmetry_number": 2}}, "reaction_enthalpy_at_298_K_kJ_mol": {"ωB97M-V": -33.8, "PW6B95-D3(BJ)": -37.7, "PBE0-D3(BJ)": -36.3, "r²SCAN-D4": -34.8, "range": "3.9 kJ/mol, 11% of their mean size", "signs": "agree"}, "of_which_zero_point_kJ_mol": 0.7, "reaction_entropy_at_298_K_J_mol_K": 14.5, "ωB97M-V_reaction_free_energy_at_1_bar_kJ_mol": {"100 °C": -39.5, "200 °C": -41.4, "300 °C": -43.3, "400 °C": -45.3}, "paths": [{"whole_spin": "singlet", "tries": 256, "path": "The lowest found. A lower one may exist.", "stages": [{"saddle_between": "the reactants' complex and an intermediate with both the old and the new bonds, by descents on the potential, whose saddle is like this one", "imaginary_mode_cm-1": "109i", "enthalpy_over_the_free_reactants_at_298_K_kJ_mol": {"ωB97M-V": -18.7, "PW6B95-D3(BJ)": -14.2, "PBE0-D3(BJ)": -12.1, "r²SCAN-D4": -19.1, "range": "7.0 kJ/mol, 44% of their mean size", "signs": "agree"}, "of_which_zero_point_kJ_mol": 4.4, "entropy_at_298_K_J_mol_K": -191.6, "parting": ["Rh–O 2.08 Å, order 0.30; summed over that group's 2 donor atoms, 0.46", "Al–C 2.01 Å, order 0.88"], "forming": ["Rh–C 2.60 Å, order 0.26", "Al–O 1.97 Å, order 0.35"], "charge_on_the_first_reactants_atoms_e": 0.25, "structure_Å": "Rh 0.00 0.00 0.00; C -0.67 -0.11 -1.72; O -1.07 -0.20 -2.79; C -0.73 1.70 0.12; O -1.20 2.74 0.18; O 0.70 -1.95 -0.15; C 0.59 -2.86 0.69; C 0.01 -2.82 1.99; H -0.14 -3.76 2.52; C -0.33 -1.65 2.63; O -0.18 -0.44 2.20; C -1.03 -1.74 4.00; F -2.36 -1.76 3.81; F -0.74 -0.69 4.77; F -0.69 -2.85 4.67; C 1.20 -4.22 0.24; F 1.16 -4.35 -1.09; F 0.55 -5.26 0.79; F 2.48 -4.27 0.64; Al 1.40 0.68 2.57; C 2.40 0.54 0.83; H 2.94 -0.43 0.78; H 2.17 0.84 -0.21; H 3.15 1.30 1.13; C 2.39 -0.34 3.92; H 1.95 -0.27 4.92; H 3.42 0.05 4.00; H 2.49 -1.41 3.66; C 0.63 2.44 2.98; H 1.02 2.81 3.95; H 0.86 3.22 2.23; H -0.47 2.41 3.09"}, {"no_saddle_in_DFT": "The potential has one between an intermediate with both the old and the new bonds and the products' complex. DFT converged no saddle from it.", "electronic_energy_of_the_potentials_saddle_over_the_free_reactants_kJ_mol": {"ωB97M-V": -77.3, "PW6B95-D3(BJ)": -81.4, "PBE0-D3(BJ)": -76.0, "r²SCAN-D4": -78.9, "range": "5.4 kJ/mol, 7% of their mean size", "signs": "agree"}}], "lowest_complexes_found": [{"what": "the products' complex", "enthalpy_over_the_free_reactants_at_298_K_kJ_mol": {"ωB97M-V": -158.4, "PW6B95-D3(BJ)": -158.6, "PBE0-D3(BJ)": -157.2, "r²SCAN-D4": -161.0, "range": "3.8 kJ/mol, 2% of their mean size", "signs": "agree"}, "entropy_at_298_K_J_mol_K": -193.6, "parting": ["Rh–O 3.24 Å, order 0.00", "Al–C 2.40 Å, order 0.33"], "forming": ["Rh–C 2.12 Å, order 0.73", "Al–O 1.90 Å, order 0.63; summed over that group's 2 donor atoms, 1.25"], "other_bonds_between_the_two": ["Rh–Al 2.36 Å, order 0.55", "Rh–C 2.14 Å, order 0.77"], "charge_on_the_first_reactants_atoms_e": 0.03}]}], "rates": {"°C": [100, 200, 300, 400], "log10_rate_constant_cm3_per_molecule_and_s": {"ωB97M-V": [-13.8, -14.1, -14.3, -14.4], "PW6B95-D3(BJ)": [-14.4, -14.6, -14.7, -14.7], "PBE0-D3(BJ)": [-14.7, -14.8, -14.9, -14.9], "r²SCAN-D4": [-13.7, -14.1, -14.3, -14.3], "range": [1.0, 0.7, 0.6, 0.6]}, "ωB97M-V_log10_chance_per_collision": [-4.2, -4.6, -4.8, -5.0], "ωB97M-V_limited_at_300_°C_by": "a saddle", "ωB97M-V_tunnelling_factor_at_the_highest_saddle": [1.0, 1.0, 1.0, 1.0]}, "doubts": ["Some of these results are doubtful; see the notes after them."], "notes_on_the_results": {"doubts": ["A stage of the singlet path has no saddle in DFT, and its rate takes that stage to be no bottleneck.", "Its highest saddle lies below the free reactants in electronic energy, where transition-state theory overstates the rate. No barrier was sought on the way into the complex before it."]}, "run_times": ["search over shapes, conformers and spins, with the learned potential OrbMol-v2, 4 runs (9 to 23 atoms): 26 to 76 s each on 4 vCPUs (AMD EPYC, Intel Xeon).", "ωB97X-D3(BJ) relaxations and vibrations, and single points in four functionals, in PySCF (19 atoms): 2,607 s on 32 vCPUs (Intel Xeon).", "ωB97X-D3(BJ) relaxations and vibrations, and single points in four functionals, in PySCF (13 atoms): 320 s on 4 vCPUs (AMD EPYC).", "ωB97X-D3(BJ) relaxations and vibrations, and single points in four functionals, in PySCF (9 atoms): 251 s on 8 vCPUs (AMD EPYC).", "ωB97X-D3(BJ) relaxations and vibrations, and single points in four functionals, in PySCF (23 atoms): 3,074 s on 16 vCPUs (AMD EPYC).", "search for a reaction's path, with the learned potential OrbMol-v2, 3 runs (32 atoms): 1,335 to 2,221 s each on 16 vCPUs (AMD EPYC, Intel Xeon).", "ωB97X-D3(BJ) saddle search and vibrations, and single points in four functionals, in PySCF, 2 runs (32 atoms): 9,035 to 32,383 s each on 32 vCPUs (AMD EPYC).", "ωB97X-D3(BJ) relaxation of a complex, its vibrations, and single points in four functionals, in PySCF, 2 runs (32 atoms): 12,783 to 13,403 s each on 32 vCPUs (AMD EPYC, Intel Xeon)."]}